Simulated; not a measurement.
{"property": "energy of slip along a plane", "host": "InP", "host_structure": "zinc-blende", "slip": "slip by 1/6[1 1 -2] on (1 1 1), in the glide set", "condition": "10×10²⁰ free electrons per cm³", "series": ["The slip by 1/6[1 1 -2] on (1 1 1), in the glide set in zinc-blende InP, by free carriers"], "definition": "It's the generalised stacking-fault energy: the excess over the perfect crystal, for each unit of area, as the crystal above a plane slips on that below. Its highest value is the unstable fault energy, and isn't a dislocation's Peierls barrier. On the straight path the atoms and the cell relax only along the normal. No atom relaxes along the vector, and the plane keeps its smallest cell, so a lower route may exist. The carriers have a uniform background of opposite charge in place of dopants, in the neutral crystal's lattice. The smearing weakens their binding, and a deep level can draw only on the carriers of this short cell.", "method": "r²SCAN, with plane waves and PAW, in a leaning periodic cell of 12 atoms with no vacuum, and one slip plane in its 20 Å. The learned potential PET-MAD mapped 99 shifts, up to 0.8 Å to either side of the straight path, in the unstrained neutral crystal. It found no route over 4% lower, and r²SCAN's top fell by under 2% when it was shaken and freed sideways. The plane waves faded out smoothly about a cutoff of 360 eV, with Gaussian smearing of 0.1 eV, and energies are taken to zero width. It was relaxed on 9×9×1 k-points, and its energy is on 20×20×2. The DFT code's search for lower electronic states ran on each final structure, and included magnetic ones. HSE06, PBEsol and LDA repeated the highest points and the end as single points on r²SCAN's structures, at 300, 300 and 300 eV. The structures were scaled by 0.995 for PBEsol and 0.987 for LDA, which brings the pure host to that functional's own volume. HSE06 took the coarser mesh, and its energies add r²SCAN's change from that to the finer one. There is no spin–orbit coupling, and no vibration or temperature. Neighbours are listed out to 3.12 Å, or to 1.22 times the nearest one's distance if that is more.", "known_errors": "The energy of slip hasn't been checked against measurements. Cells half as long again moved six curves' tops by 0.3% on average. A search on a wider grid, with about four times the points, found no lower unbroken path for any of 20 curves drawn at random. The effect of strain or of carriers hasn't been checked against measurements.", "geometry_r2SCAN": {"vector_in_the_printed_cells_ang": [2.088, 1.206, 0.0], "its_length_ang": 2.412, "gap_between_the_atomic_planes_ang": 0.853}, "straight_path": {"highest_energy_mJ_per_m2": {"r2SCAN": 1082, "HSE06": 1090, "PBEsol": 1085, "LDA": 1144}, "agreement": "The methods agree on the sign. They span 62, or 6% of their mean size.", "its_share_of_the_vector": 0.5, "steepest_slope_r2SCAN_GPa": 14.61, "curve_r2SCAN": {"share_of_the_vector": [0.1, 0.2, 0.3, 0.4, 0.5, 0.6, 0.7, 0.8, 0.9, 1.0], "energy_mJ_per_m2": [180, 521, 824, 1016, 1082, 1023, 837, 538, 199, 20.5], "restoring_stress_GPa": [12.77, 14.3, 10.53, 5.35, 0.13, -5.1, -10.32, -14.14, -12.67, 0.0], "expansion_along_the_normal_ang": [0.04, 0.13, 0.21, 0.26, 0.28, 0.26, 0.2, 0.11, 0.03, -0.02], "shortest_distance_across_the_plane_ang": ["P–In 2.47", "P–In 2.43", "P–In 2.42", "P–In 2.41", "P–In 2.41", "P–In 2.41", "P–In 2.42", "P–In 2.43", "P–In 2.47", "P–In 2.56"]}, "at_the_highest_point_r2SCAN": {"on_the_coarser_mesh_mJ_per_m2": 1078, "nearest_inequivalent_atoms": [{"element": "P", "height_ang": -3.98, "neighbours_ang": "1 In at 2.545, 3 In at 2.562", "bader_charge_e": -0.98}, {"element": "In", "height_ang": -3.11, "neighbours_ang": "1 P at 2.516, 3 P at 2.562", "bader_charge_e": 0.97}, {"element": "P", "height_ang": -0.6, "neighbours_ang": "2 In at 2.408, 1 In at 2.516", "bader_charge_e": -1.0}, {"element": "In", "height_ang": 0.6, "neighbours_ang": "2 P at 2.408, 1 P at 2.530", "bader_charge_e": 0.9}, {"element": "P", "height_ang": 3.13, "neighbours_ang": "1 In at 2.530, 3 In at 2.559", "bader_charge_e": -0.98}, {"element": "In", "height_ang": 3.99, "neighbours_ang": "1 P at 2.553, 3 P at 2.559", "bader_charge_e": 0.94}], "cell_ang": [[4.177, 0.0, 0.0], [2.088, 3.617, 0.0], [1.044, 0.603, 20.742]], "atoms_ang": ["In 2.088 1.206 0.334", "P 2.088 1.206 2.885", "In 4.177 2.411 3.746", "P 4.177 2.411 6.291", "In 6.265 3.617 7.157", "P 6.265 3.617 9.673", "In 3.133 1.809 10.870", "P 3.133 1.809 13.401", "In 5.221 3.014 14.257", "P 5.221 3.014 16.809", "In 1.044 0.603 17.664", "P 1.044 0.603 20.219"]}}, "energy_at_the_straight_path's_end_mJ_per_m2": {"r2SCAN": 20.5, "HSE06": 18.8, "PBEsol": 20.3, "LDA": 20.6}, "perfect_crystal_r2SCAN": {"space_group": "F-43m (216)", "unstrained_cell_to_which_the_indices_refer": {"a_ang": 5.907, "b_ang": 5.907, "c_ang": 5.907, "alpha": 90.0, "beta": 90.0, "gamma": 90.0}, "bulk_modulus_at_fixed_shape_and_sites_GPa": 68, "unstrained_gap_eV": 1.03, "atoms": [{"element": "In", "neighbours_ang": "4 P at 2.558", "bader_charge_e": 0.94}, {"element": "P", "neighbours_ang": "4 In at 2.558", "bader_charge_e": -0.99}]}, "run_times": ["r²SCAN relaxation of the perfect crystal, in the DFT code (2 atoms): 7 s on 8 vCPUs (AMD EPYC).", "a search of paths of slip on the learned potential PET-MAD (8 atoms): 17 s on 16 vCPUs (AMD EPYC).", "r²SCAN single points of the perfect crystal, in the DFT code (12 atoms): 83 s on 8 vCPUs (Intel Xeon).", "r²SCAN relaxations and single points along a slip, in the DFT code, 2 runs (12 atoms): 97 to 691 s each on 16 vCPUs (AMD EPYC, Intel Xeon).", "HSE06 single points on r²SCAN's structures, in the DFT code (12 atoms): 204 s on 16 vCPUs (AMD EPYC 9755).", "PBEsol search for the perfect crystal's volume, in the DFT code (2 atoms): 4 s on 8 vCPUs (AMD EPYC).", "PBEsol single points on r²SCAN's structures, in the DFT code (12 atoms): 124 s on 16 vCPUs (Intel Xeon).", "LDA search for the perfect crystal's volume, in the DFT code (2 atoms): 4 s on 8 vCPUs (AMD EPYC).", "LDA single points on r²SCAN's structures, in the DFT code (12 atoms): 52 s on 16 vCPUs (Intel Xeon)."]}